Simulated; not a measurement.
{"material": "Fm-3m Li₂Te(111) on P6₃/mmc InSe(0001)", "family": "junctions of semiconductors and insulators", "design": {"substrate": "InSe", "film": "Li2Te", "fit": 1}, "method": "One abrupt interface between two stoichiometric slabs in vacuum, at 0 K, with the film strained to the substrate. Indices are on the axes of each space group's standard setting. Each crystal was relaxed beforehand in r²SCAN+rVV10 in VASP. The learned potential PET-MAD ranked its faces and endings, and with D3 chose the arrangement, and but for magnetic metals and some other magnets set the film's thinning and inner displacements and each slab's far face, which DFT holds as they are. r²SCAN+rVV10 in our DFT code (PAW, 480 eV, dipole correction) relaxed up to 6 Å on each side of the interface, and the same atoms of each slab alone, for up to three pairs of endings. The values are those of the pair with the highest work of separation less the cost of its two cuts, which is the potential's less what the bare slabs gain in DFT. Band edges are those of the unstrained bulk crystals in HSE06, plus any spin–orbit shift from r²SCAN in VASP, lined up by the atoms' potentials in each slab's middle, and followed to the interface along any field there.", "check_against_measurements": {"summary": "The valence offsets were compared with published measurements on 103 pairs, whatever face was measured, and the conduction offsets on 40, many of them derived from measured gaps. They were 0.91 and 0.93 eV off (root mean square). Half of the valence offsets were within 0.38 eV, but 19 missed by over 1 eV, and the worst by 3.9 eV. Sorted afterwards, those with a face that is said to be made neutral by a partly filled plane, or with a warning of a field, did no better than predicting no change, and those with a gap of over 6 eV were about 1.2 eV off. The work and the dipole are unchecked. About a fifth of the library was added after this comparison: most of its magnets, ordered alloys and semimetals, every crystal of over 24 atoms, and those with Pr, Nd or a noble gas.", "properties": {"valence offset": {"bar": "missed, with a mean error in a change of 0.92 eV, against a bar of 0.35 and 1.76 for predicting no change", "least_change_taken_as_resolved": "0.95 eV"}, "conduction offset": {"bar": "missed, with a mean error in a change of 0.70 eV, against a bar of 0.35 and 1.42 for predicting no change", "least_change_taken_as_resolved": "0.95 eV"}}}, "known_limit": "Our DFT code often warns that a k-mesh, which is shifted off Γ, lacks the crystal's symmetry. For 107 bulk crystals with that warning, the HSE06 gaps were within 0.1 eV of VASP's. Its effect on the slabs is untested.", "warnings": ["Nothing tests how far the two crystals would react in time, or whether this interface could be grown. Other faces, endings or oxygen contents can give very different values."], "substrate": {"formula": "InSe", "space_group": "P6_3/mmc", "lattice_lengths_A": [4.026, 4.026, 16.911], "face": "(0001)", "cells_in_the_ending": 1, "outer_planes_before_relaxing": "Se, In at 1.3 Å", "on_the_relaxed_bare_face": "each element's outermost atom lies at a depth of 0.0 Å for Se and 1.3 Å for In", "hse06_gap_eV": 1.12, "r2scan_rvv10_gap_without_spin_orbit_coupling_eV": 0.81, "spin_orbit_coupling_included": true, "bare_ionisation_energy_eV": 5.69, "bare_electron_affinity_eV": 4.57}, "film": {"formula": "Li2Te", "space_group": "Fm-3m", "lattice_lengths_A": [6.484, 6.484, 6.484], "face": "(111)", "cells_in_the_ending": 1, "outer_planes_before_relaxing": "Li, Te at 0.9 Å, Li at 1.9 Å", "on_the_relaxed_bare_face": "each element's outermost atom lies at a depth of 0.0 Å for Li and 0.6 Å for Te", "note": "The lattice lengths are the unstrained crystal's, and the bare levels the strained film's.", "hse06_gap_eV": 2.92, "r2scan_rvv10_gap_without_spin_orbit_coupling_eV": 2.86, "spin_orbit_coupling_included": true, "bare_ionisation_energy_eV": 4.71, "bare_electron_affinity_eV": 1.79}, "fit": "3 cells of Li₂Te(111) on 4 of InSe(0001), with [11-2] along [11-20], in 56.1 Å² and 93 atoms; the film is strained by +1.4% and +1.4% in the plane and −0.5% along its normal", "values": {"valence_offset_eV": 0.84, "conduction_offset_eV": 2.64, "work_of_separation_J_per_m2": 0.23, "shortest_distance_across_A": 3.05, "interface_dipole_eV": -0.14, "alignment": "staggered (type II), with the lower conduction edge in InSe and the higher valence edge in Li₂Te"}, "standard_errors": {}, "definitions": {"valence_offset_eV": "The film's valence edge less the substrate's.", "conduction_offset_eV": "The film's conduction edge less the substrate's.", "work_of_separation_J_per_m2": "The energy to part the interface into two relaxed slabs, with the film still strained.", "shortest_distance_across_A": "The shortest distance between an atom of the substrate and one of the film.", "interface_dipole_eV": "How far joining raises the film's levels against the substrate's, from where a common vacuum level puts them."}, "search": ["the learned potential PET-MAD, with D3's dispersion, relaxed 32 placings, and has a work of separation of 0.32 J/m² for this one", "InSe ends, before relaxing and in one cell of its face, in Se, In at 1.3 Å", "Li₂Te ends, before relaxing and in one cell of its face, in Li, Te at 0.9 Å, Li at 1.9 Å"], "other_endings": [], "bonding": "shortest distance across 3.05 Å (Li–Se, the film's atom first); contacts within 1.17 times their covalent radii and 0.7 Å of both atoms' shortest: none", "structure": {"cell_A": [[8.051, 0.0, 0.0], [-4.026, 6.973, 0.0], [0.0, 0.0, 56.0]], "symbols": "Se In In Se Se In In Se Se In In Se Se In In Se Se In In Se Se In In Se Se In In Se Se In In Se Se In In Se Se In In Se Se In In Se Se In In Se Li Te Li Li Te Li Li Te Li Li Te Li Li Te Li Li Te Li Li Te Li Li Te Li Li Te Li Li Te Li Li Te Li Li Te Li Li Te Li Li Te Li Li Te Li", "substrate_atoms": 48, "positions_from_the_learned_potential_A": [[0.01, 2.33, 7.38], [2.02, 1.17, 8.65], [2.01, 1.16, 11.45], [0.0, 2.32, 12.71], [2.01, 1.16, 15.84], [0.0, 2.32, 17.11], [0.0, 2.32, 19.9], [2.01, 1.16, 21.17], [0.0, 2.32, 24.3], [2.01, 1.16, 25.56], [1.97, 1.13, 28.36], [0.0, 2.32, 29.7], [-2.01, 5.82, 7.38], [0.01, 4.66, 8.65], [0.0, 4.65, 11.45], [-2.01, 5.81, 12.71], [0.0, 4.65, 15.84], [-2.01, 5.81, 17.11], [-2.01, 5.81, 19.9], [0.0, 4.65, 21.17], [-2.01, 5.81, 24.3], [0.01, 4.65, 25.56], [0.05, 4.62, 28.36], [-1.97, 5.74, 29.63], [4.03, 2.33, 7.38], [6.04, 1.17, 8.65], [6.04, 1.16, 11.45], [4.03, 2.32, 12.71], [6.04, 1.16, 15.84], [4.03, 2.32, 17.11], [4.03, 2.32, 19.9], [6.04, 1.16, 21.17], [4.03, 2.32, 24.3], [6.04, 1.17, 25.56], [6.04, 1.21, 28.36], [3.96, 2.33, 29.63], [2.02, 5.82, 7.38], [4.03, 4.66, 8.65], [4.03, 4.65, 11.45], [2.01, 5.81, 12.71], [4.03, 4.65, 15.84], [2.01, 5.81, 17.11], [2.01, 5.81, 19.9], [4.03, 4.65, 21.17], [2.01, 5.81, 24.3], [4.03, 4.65, 25.55], [4.03, 4.65, 28.34], [2.06, 5.87, 29.63], [-1.34, 4.73, 48.62], [0.01, 2.41, 47.99], [1.35, 0.08, 47.05], [-0.0, 2.41, 45.19], [1.34, 0.08, 44.27], [-1.34, 4.73, 43.34], [1.34, 0.08, 41.47], [-1.34, 4.73, 40.54], [0.0, 2.4, 39.62], [-1.34, 4.73, 37.74], [0.0, 2.4, 36.88], [1.34, 0.08, 35.91], [0.01, 2.4, 34.04], [1.33, 4.69, 33.18], [-1.37, 4.76, 32.29], [6.71, 0.09, 48.62], [4.03, 4.73, 47.99], [5.38, 2.41, 47.05], [4.02, 4.73, 45.19], [5.37, 2.41, 44.27], [6.71, 0.08, 43.34], [5.37, 2.41, 41.47], [6.71, 0.08, 40.54], [4.03, 4.73, 39.62], [6.71, 0.08, 37.74], [4.03, 4.73, 36.87], [5.38, 2.4, 35.91], [4.03, 4.72, 34.04], [1.33, 0.09, 33.18], [6.69, 0.03, 32.3], [2.69, 2.41, 48.62], [4.03, 0.08, 47.99], [1.35, 4.73, 47.05], [4.02, 0.08, 45.19], [1.34, 4.73, 44.27], [2.69, 2.4, 43.34], [1.34, 4.73, 41.47], [2.69, 2.41, 40.54], [4.03, 0.08, 39.62], [2.68, 2.41, 37.74], [4.03, 0.08, 36.87], [1.34, 4.72, 35.91], [4.03, 0.07, 34.03], [5.4, 2.39, 33.18], [2.74, 2.39, 32.29]], "relaxed_positions_A": [[0.01, 2.33, 7.38], [2.02, 1.17, 8.65], [2.01, 1.16, 11.45], [0.0, 2.32, 12.71], [2.01, 1.16, 15.84], [0.0, 2.32, 17.11], [0.0, 2.32, 19.9], [2.01, 1.16, 21.17], [0.0, 2.32, 24.3], [2.01, 1.16, 25.56], [1.98, 1.15, 28.34], [0.0, 2.33, 29.65], [-2.01, 5.82, 7.38], [0.01, 4.66, 8.65], [0.0, 4.65, 11.45], [-2.01, 5.81, 12.71], [0.0, 4.65, 15.84], [-2.01, 5.81, 17.11], [-2.01, 5.81, 19.9], [0.0, 4.65, 21.17], [-2.01, 5.81, 24.3], [0.01, 4.65, 25.56], [0.03, 4.63, 28.34], [-1.99, 5.77, 29.6], [4.03, 2.33, 7.38], [6.04, 1.17, 8.65], [6.04, 1.16, 11.45], [4.03, 2.32, 12.71], [6.04, 1.16, 15.84], [4.03, 2.32, 17.11], [4.03, 2.32, 19.9], [6.04, 1.16, 21.17], [4.03, 2.32, 24.3], [6.03, 1.17, 25.56], [6.04, 1.2, 28.34], [3.98, 2.32, 29.6], [2.02, 5.82, 7.38], [4.03, 4.66, 8.65], [4.03, 4.65, 11.45], [2.01, 5.81, 12.71], [4.03, 4.65, 15.84], [2.01, 5.81, 17.11], [2.01, 5.81, 19.9], [4.03, 4.65, 21.17], [2.01, 5.81, 24.3], [4.02, 4.65, 25.56], [4.03, 4.65, 28.34], [2.04, 5.85, 29.6], [-1.33, 4.73, 48.7], [0.01, 2.4, 48.07], [1.35, 0.08, 47.12], [0.0, 2.4, 45.26], [1.35, 0.08, 44.34], [-1.34, 4.72, 43.42], [1.35, 0.08, 41.54], [-1.34, 4.72, 40.62], [0.0, 2.4, 39.69], [-1.34, 4.72, 37.82], [0.0, 2.4, 36.91], [1.34, 0.08, 35.97], [0.0, 2.4, 34.12], [1.33, 4.69, 33.16], [-1.36, 4.75, 32.41], [6.72, 0.08, 48.7], [4.03, 4.73, 48.07], [5.38, 2.4, 47.12], [4.03, 4.72, 45.26], [5.37, 2.4, 44.34], [6.71, 0.07, 43.42], [5.37, 2.4, 41.54], [6.71, 0.08, 40.62], [4.03, 4.72, 39.69], [6.71, 0.08, 37.82], [4.03, 4.72, 36.9], [5.38, 2.4, 35.97], [4.03, 4.72, 34.11], [1.33, 0.1, 33.16], [6.7, 0.04, 32.43], [2.69, 2.4, 48.7], [4.03, 0.08, 48.07], [1.35, 4.73, 47.12], [4.03, 0.08, 45.26], [1.35, 4.72, 44.34], [2.69, 2.4, 43.42], [1.35, 4.72, 41.54], [2.69, 2.4, 40.62], [4.03, 0.07, 39.69], [2.69, 2.4, 37.82], [4.03, 0.08, 36.9], [1.34, 4.72, 35.97], [4.03, 0.07, 34.11], [5.4, 2.4, 33.16], [2.72, 2.4, 32.41]], "largest_force_eV_per_A": 0.019}, "run_times": ["structure search with the learned potential PET-MAD and D3 (93 atoms): 86 s on 16 vCPUs (AMD EPYC).", "r²SCAN+rVV10 potentials and edges of a bulk crystal in our DFT code, 2 runs (3 to 8 atoms): 5 to 8 s each on 16 vCPUs (AMD EPYC, Intel Xeon).", "HSE06 band edges of a bulk crystal in our DFT code, 2 runs (3 to 8 atoms): 6 to 14 s each on 16 vCPUs (Intel Xeon).", "r²SCAN+rVV10 relaxation of a slab in our DFT code, 3 runs (45 to 93 atoms): 16 to 140 s each on 16 vCPUs (AMD EPYC).", "r²SCAN+rVV10 single point of a slab in our DFT code, 3 runs (45 to 93 atoms): 21 to 166 s each on 16 vCPUs (AMD EPYC, Intel Xeon)."]}